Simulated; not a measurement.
{"series": "Clusters of 5 Mo atoms", "what_changes": "the substrate", "about": "These values are gathered from the members' own records, and the series may have further members that aren't given here. A pair of members is compared in the methods that have both. The methods disagree on it if two put it in opposite orders, each by more than any stated margin, and it's otherwise too close to tell if one is within that margin. Signs are counted likewise. A percentage is null where the mean size is within the margin. Agreement between methods doesn't show that they're right.", "quantities": [{"quantity": "heaped less flat, for the whole cluster (positive if flat is lower), in eV", "methods_and_checks": ["Slab DFT in our DFT code, on the lowest flat and heaped clusters that a search with learned potentials and DFT found. Each semilocal method relaxed those, and any hybrid's or VASP's values are single points. A positive binding is a gain. One that breaks or much stretches a bond of the slab counts as reacted, and is used only where no other was found, or where most clusters react. A cluster is heaped if an atom sits on top of others, or stands over 1.2 Å above one and clearly further from the slab, so an upright one counts. Any other is called flat, and can be tilted, puckered or even three-dimensional. Either may be a saddle. This method missed our own marks against measurements. In r²SCAN+rVV10, dimers' binding on metals had a median error of 47% (0.09 eV; always guessing the measured median gives 34%), too strong in 6 of 14, with the right sign in 10 of 11 changes over 0.1 eV. Lone atoms' binding, nearly all on metals, had a median error of 26% (0.53 eV; always guessing the measured median gives 15%), too strong in 21 of 26, with the right sign in 48 of 62 changes over 0.1 eV. Whether the flat cluster of six is the lower gave the observed wetting in 50 of 59 pairs, and wrongly said 'wets' in 9 and 'does not wet' in 0, while guessing that metals alone are wetted gets 50. No nitride, silica or passivated face was among these. The search can miss a form's lowest cluster, and the slab, its mesh or a sheet's cell can be too small. A search of twice the effort from another seed, on 25 random pairs whose surface mostly stays intact, ended over 0.1 eV lower for 8 of 129 structures and as much higher for 1 (by at most 1.2 eV, or 11% of that one's binding against free atoms). It found 6 forms that the first hadn't, and missed 3. With a denser mesh (and a metal one layer thicker) or a wider sheet, the binding per atom of 12 clusters of four against free atoms moved by at most 0.09 eV (2%). Heaped less flat moved by at most 0.11 eV (10% of its mean size), but for one case whose new search missed the lowest heap, by 2.0 eV."], "members": [{"member": "Ag(111)", "note": "A reacted structure lies 1.3 eV lower in r²SCAN+rVV10. Its own record lists doubts.", "r²SCAN+rVV10": -0.53, "RPBE": -0.95, "PBEsol": -0.56}, {"member": "Al(111)", "note": "A reacted structure lies 2.4 eV lower in r²SCAN+rVV10. Its own record lists doubts.", "r²SCAN+rVV10": 0.11, "PBEsol": 0.02}, {"member": "Co(0001)", "note": "Its own record lists doubts.", "RPBE": 0.5, "r²SCAN+rVV10": 0.5}, {"member": "Cu(100)", "note": "A reacted structure lies 0.9 eV lower in r²SCAN+rVV10. Its own record lists doubts.", "r²SCAN+rVV10": -0.04, "RPBE": -0.49, "PBEsol": -0.26}, {"member": "Cu(111)", "r²SCAN+rVV10": 0.29, "RPBE": 0.15, "PBEsol": 0.34}, {"member": "Ir(111)", "note": "Its own record lists doubts.", "r²SCAN+rVV10": 1.42, "RPBE": 1.15, "PBEsol": 1.42}, {"member": "Mo(110)", "r²SCAN+rVV10": 1.61, "RPBE": 1.51, "PBEsol": 1.56}, {"member": "Pt(111)", "note": "A reacted structure lies 1.0 eV lower in r²SCAN+rVV10. Its own record lists doubts.", "r²SCAN+rVV10": 0.61, "RPBE": 0.32, "PBEsol": 0.63}, {"member": "Rh(111)", "note": "Its own record lists doubts.", "PBEsol": 1.13, "r²SCAN+rVV10": 1.11, "RPBE": 0.88}, {"member": "Ru(0001)", "r²SCAN+rVV10": 1.33, "RPBE": 1.22, "PBEsol": 1.33}, {"member": "Ru(0001), with a quarter layer of O in hcp hollows (2×2)", "note": "A reacted structure lies 6.7 eV lower in r²SCAN+rVV10. Its own record lists doubts.", "r²SCAN+rVV10": -1.13, "PBEsol": -1.0}, {"member": "Ta(110)", "r²SCAN+rVV10": 1.2, "RPBE": 1.13, "PBEsol": 1.19}, {"member": "Ti(0001)", "note": "Its own record lists doubts.", "PBEsol": 0.73, "r²SCAN+rVV10": 0.76, "RPBE": 0.74}, {"member": "TiN(111), with a full layer of NH in the places of the next N", "note": "A reacted structure lies 4.8 eV lower in r²SCAN+rVV10. Its own record lists doubts.", "r²SCAN+rVV10": -3.57, "RPBE": -4.0, "PBEsol": -3.95}, {"member": "TiN(111), with a full layer of O in the places of the next N", "note": "Its own record lists doubts.", "r²SCAN+rVV10": -0.7, "RPBE": -0.91, "PBEsol": -0.87}, {"member": "TiN(111), with a full layer of O in the places of the next N, and H on one O in three", "note": "A reacted structure lies 1.9 eV lower in r²SCAN+rVV10. Its own record lists doubts.", "r²SCAN+rVV10": -1.18, "RPBE": -1.59, "PBEsol": -1.41}, {"member": "W(110)", "r²SCAN+rVV10": 1.9, "RPBE": 1.76, "PBEsol": 1.79}, {"member": "a free monolayer of MoS₂, with one top S in 16 missing", "note": "Its flat form's atoms differ in height by 1.7 Å, so that form isn't a level layer. Its own record lists doubts.", "r²SCAN+rVV10": -1.56, "PBEsol": -1.81, "rev-vdW-DF2": -1.6}, {"member": "bare AlN(10-10)", "note": "Its own record lists doubts.", "r²SCAN+rVV10": 1.16, "PBEsol": 1.02, "rev-vdW-DF2": 0.94}, {"member": "bare C54-TiSi₂(001)", "note": "A reacted structure lies 1.4 eV lower in r²SCAN+rVV10. Its own record lists doubts.", "r²SCAN+rVV10": -0.14, "PBEsol": -0.29}, {"member": "bare CoSi₂(111), ending in a Si–Co–Si trilayer", "note": "Its flat form's atoms differ in height by 0.9 Å, so that form isn't a level layer. A reacted structure lies 0.4 eV lower in r²SCAN+rVV10. Its own record lists doubts.", "r²SCAN+rVV10": -0.07}, {"member": "bare GaN(10-10)", "note": "Its own record lists doubts.", "r²SCAN+rVV10": 0.89, "PBEsol": 0.65, "rev-vdW-DF2": 0.68}, {"member": "bare IrO₂(110)", "note": "A reacted structure lies 1.4 eV lower in r²SCAN+rVV10. Its own record lists doubts.", "r²SCAN+rVV10": -0.01, "RPBE": -0.55, "PBEsol": -0.33}, {"member": "bare MgO(100)", "note": "Its flat form's atoms differ in height by 1.0 Å, so that form isn't a level layer. Its own record lists doubts.", "r²SCAN+rVV10": -1.01, "PBEsol": -0.92, "rev-vdW-DF2": -0.79}, {"member": "bare NiAl(110)", "note": "In RPBE its lone adatom is another, from a wider search. Its own record lists doubts.", "r²SCAN+rVV10": 0.05, "RPBE": -0.1}, {"member": "bare RuAl(110)", "note": "Its own record lists doubts.", "PBEsol": 0.43, "r²SCAN+rVV10": 0.6, "RPBE": 0.46}, {"member": "bare RuO₂(110)", "note": "A reacted structure lies 4.7 eV lower in PBEsol. In r²SCAN+rVV10 and RPBE its lone adatom is another, from a wider search. Its own record lists doubts.", "PBEsol": -0.62, "r²SCAN+rVV10": -0.48}, {"member": "bare Si(100), with buckled dimers (p(2×2))", "note": "Its flat form's atoms differ in height by 1.8 Å, so that form isn't a level layer. A reacted structure lies 1.6 eV lower in r²SCAN+rVV10. Its own record lists doubts.", "r²SCAN+rVV10": -0.06, "PBEsol": -0.37}, {"member": "bare Si₀.₅Ge₀.₅(100), with buckled dimers (p(2×2))", "note": "Its flat form's atoms differ in height by 1.3 Å, so that form isn't a level layer. Its heaped form reaches 1.1 Å deeper than the flat one, into the surface or a hollow of it, and so isn't a mound on top. A reacted structure lies 1.4 eV lower in r²SCAN+rVV10. Its own record lists doubts.", "r²SCAN+rVV10": -1.09}, {"member": "bare TaC(100)", "r²SCAN+rVV10": -0.16, "RPBE": -0.34, "PBEsol": -0.16}, {"member": "bare TiC(100)", "note": "Its own record lists doubts.", "r²SCAN+rVV10": -0.12, "RPBE": -0.38, "PBEsol": -0.23}, {"member": "bare TiN(100)", "note": "Its own record lists doubts.", "r²SCAN+rVV10": -0.2, "RPBE": -0.54, "PBEsol": -0.26}, {"member": "bare TiN(111), ending in Ti", "note": "Its own record lists doubts.", "PBEsol": 1.27, "r²SCAN+rVV10": 1.33, "RPBE": 1.16}, {"member": "bare WC(0001), ending in W", "r²SCAN+rVV10": 1.24, "RPBE": 1.03, "PBEsol": 1.23}, {"member": "bare ZrN(100)", "note": "Its own record lists doubts.", "r²SCAN+rVV10": -0.54, "RPBE": -0.7, "PBEsol": -0.52}, {"member": "bare cubic TaN(100), distorted", "note": "A reacted structure lies 0.3 eV lower in PBEsol. Its own record lists doubts.", "PBEsol": -0.28, "r²SCAN+rVV10": -0.05}, {"member": "bare hexagonal La₂O₃(0001)", "note": "Its own record lists doubts.", "r²SCAN+rVV10": -0.28, "PBEsol": -0.38, "rev-vdW-DF2": -0.45}, {"member": "bare monoclinic HfO₂(-111)", "note": "Its own record lists doubts.", "r²SCAN+rVV10": -0.8, "PBEsol": -0.93, "rev-vdW-DF2": -0.79}, {"member": "bare monoclinic WO₃(001)", "note": "Its flat form's atoms differ in height by 1.6 Å, so that form isn't a level layer. Its own record lists doubts.", "r²SCAN+rVV10": -1.24, "PBEsol": -1.0, "rev-vdW-DF2": -1.08}, {"member": "bare monoclinic ZrO₂(-111)", "note": "Its own record lists doubts.", "r²SCAN+rVV10": -0.86, "PBEsol": -0.97, "rev-vdW-DF2": -0.83}, {"member": "bare rutile TiO₂(110)", "note": "Its flat form's atoms differ in height by 0.9 Å, so that form isn't a level layer. Its own record lists doubts.", "r²SCAN+rVV10": -1.55, "PBEsol": -1.65, "rev-vdW-DF2": -1.57}, {"member": "bare tetragonal W₂N(001), of the β-Mo₂N type", "note": "A reacted structure lies 2.2 eV lower in PBEsol. Its own record lists doubts.", "PBEsol": 0.16, "r²SCAN+rVV10": 0.31, "RPBE": -0.14}, {"member": "bare α-Al₂O₃(0001)", "note": "Its flat form's atoms differ in height by 1.6 Å, so that form isn't a level layer. Its own record lists doubts.", "r²SCAN+rVV10": -0.23, "PBEsol": -0.47, "rev-vdW-DF2": -0.43}, {"member": "bare α-MoO₃(010)", "note": "Its heaped form reaches 1.3 Å deeper than the flat one, into the surface or a hollow of it, and so isn't a mound on top. Its own record lists doubts.", "r²SCAN+rVV10": -0.35, "PBEsol": -0.6, "rev-vdW-DF2": -0.6}, {"member": "bare β-Mo₂N(001)", "note": "Its own record lists doubts.", "PBEsol": 0.06, "r²SCAN+rVV10": 0.06, "RPBE": -0.17}, {"member": "bare β-Si₃N₄(0001)", "note": "Its flat form's atoms differ in height by 1.0 Å, so that form isn't a level layer. Its own record lists doubts.", "r²SCAN+rVV10": 0.79, "PBEsol": -0.64, "rev-vdW-DF2": -0.52}, {"member": "bare θ-TaN(0001), ending in Ta", "note": "Its own record lists doubts.", "PBEsol": 1.36, "r²SCAN+rVV10": 1.43, "RPBE": 1.17}, {"member": "graphene", "note": "In PBEsol and rev-vdW-DF2 its lone adatom is another, from a wider search. Its own record lists doubts.", "r²SCAN+rVV10": -1.88, "PBEsol": -1.8, "rev-vdW-DF2": -1.76}, {"member": "hydroxylated monoclinic HfO₂(-111), with 2.3 terminal OH and 2.3 bridging OH per nm²", "note": "Its flat form's atoms differ in height by 0.9 Å, so that form isn't a level layer. A reacted structure lies 1.5 eV lower in r²SCAN+rVV10. Its own record lists doubts.", "r²SCAN+rVV10": -1.23, "rev-vdW-DF2": -0.89}, {"member": "hydroxylated α-Al₂O₃(0001), with 15.3 bridging OH per nm²", "note": "Its flat form's atoms differ in height by 1.1 Å, so that form isn't a level layer. A reacted structure lies 1.4 eV lower in r²SCAN+rVV10. Its own record lists doubts.", "r²SCAN+rVV10": -2.07}, {"member": "monolayer 1T-HfS₂", "note": "Its flat form's atoms differ in height by 1.7 Å, so that form isn't a level layer. A reacted structure lies 2.1 eV lower in r²SCAN+rVV10. Its own record lists doubts.", "r²SCAN+rVV10": -0.07, "PBEsol": 0.14, "rev-vdW-DF2": -0.2}, {"member": "monolayer 1T-PtSe₂", "note": "Its flat form's atoms differ in height by 1.4 Å, so that form isn't a level layer. A reacted structure lies 8.3 eV lower in r²SCAN+rVV10. Its own record lists doubts.", "r²SCAN+rVV10": -1.11, "PBEsol": -1.12, "rev-vdW-DF2": -1.17}, {"member": "monolayer MoSe₂", "note": "Its flat form's atoms differ in height by 1.4 Å, so that form isn't a level layer. In PBEsol and rev-vdW-DF2 its lone adatom is another, from a wider search. Its own record lists doubts.", "r²SCAN+rVV10": -1.65, "PBEsol": -1.64, "rev-vdW-DF2": -1.53}, {"member": "monolayer MoS₂", "note": "Its flat form's atoms differ in height by 1.1 Å, so that form isn't a level layer. A reacted structure lies 0.9 eV lower in r²SCAN+rVV10. Its own record lists doubts.", "r²SCAN+rVV10": -1.64, "PBEsol": -1.69, "rev-vdW-DF2": -1.67}, {"member": "monolayer MoTe₂", "note": "Its flat form's atoms differ in height by 1.1 Å, so that form isn't a level layer. A reacted structure lies 9.4 eV lower in r²SCAN+rVV10. Its own record lists doubts.", "r²SCAN+rVV10": -1.52, "PBEsol": -1.49, "rev-vdW-DF2": -1.4}, {"member": "monolayer WSe₂", "note": "Its own record lists doubts.", "r²SCAN+rVV10": -1.65, "PBEsol": -1.77, "rev-vdW-DF2": -1.49}, {"member": "monolayer WS₂", "note": "A reacted structure lies 1.9 eV lower in r²SCAN+rVV10. In rev-vdW-DF2 its lone adatom is another, from a wider search. Its own record lists doubts.", "r²SCAN+rVV10": -1.75, "PBEsol": -2.11, "rev-vdW-DF2": -1.62}, {"member": "monolayer h-BN", "r²SCAN+rVV10": -1.15, "PBEsol": -1.3, "rev-vdW-DF2": -1.41}, {"member": "α-cristobalite SiO₂(101) with 4.9 F per nm²", "note": "A reacted structure lies 0.8 eV lower in r²SCAN+rVV10. Its own record lists doubts.", "r²SCAN+rVV10": -3.45}, {"member": "α-cristobalite SiO₂(101) with 4.9 NH₂ per nm²", "note": "A reacted structure lies 0.4 eV lower in r²SCAN+rVV10. Its own record lists doubts.", "r²SCAN+rVV10": -1.75, "PBEsol": -1.57, "rev-vdW-DF2": -1.5}, {"member": "α-cristobalite SiO₂(101) with 4.9 single silanols per nm²", "note": "Its flat form's atoms differ in height by 1.1 Å, so that form isn't a level layer. A reacted structure lies 2.0 eV lower in r²SCAN+rVV10. Its own record lists doubts.", "r²SCAN+rVV10": -2.19, "PBEsol": -2.66, "rev-vdW-DF2": -2.21}, {"member": "β-Si₃N₄(10-10) with 4.5 NH₂ and 4.5 NH per nm²", "note": "Its flat form's atoms differ in height by 1.2 Å, so that form isn't a level layer. Its own record lists doubts.", "r²SCAN+rVV10": -1.81, "PBEsol": -1.82, "rev-vdW-DF2": -1.78}]}, {"quantity": "binding per atom, against lone adatoms, in eV", "methods_and_checks": ["Slab DFT in our DFT code, on the lowest flat and heaped clusters that a search with learned potentials and DFT found. Each semilocal method relaxed those, and any hybrid's or VASP's values are single points. A positive binding is a gain. One that breaks or much stretches a bond of the slab counts as reacted, and is used only where no other was found, or where most clusters react. A cluster is heaped if an atom sits on top of others, or stands over 1.2 Å above one and clearly further from the slab, so an upright one counts. Any other is called flat, and can be tilted, puckered or even three-dimensional. Either may be a saddle. This method missed our own marks against measurements. In r²SCAN+rVV10, dimers' binding on metals had a median error of 47% (0.09 eV; always guessing the measured median gives 34%), too strong in 6 of 14, with the right sign in 10 of 11 changes over 0.1 eV. Lone atoms' binding, nearly all on metals, had a median error of 26% (0.53 eV; always guessing the measured median gives 15%), too strong in 21 of 26, with the right sign in 48 of 62 changes over 0.1 eV. Whether the flat cluster of six is the lower gave the observed wetting in 50 of 59 pairs, and wrongly said 'wets' in 9 and 'does not wet' in 0, while guessing that metals alone are wetted gets 50. No nitride, silica or passivated face was among these. The search can miss a form's lowest cluster, and the slab, its mesh or a sheet's cell can be too small. A search of twice the effort from another seed, on 25 random pairs whose surface mostly stays intact, ended over 0.1 eV lower for 8 of 129 structures and as much higher for 1 (by at most 1.2 eV, or 11% of that one's binding against free atoms). It found 6 forms that the first hadn't, and missed 3. With a denser mesh (and a metal one layer thicker) or a wider sheet, the binding per atom of 12 clusters of four against free atoms moved by at most 0.09 eV (2%). Heaped less flat moved by at most 0.11 eV (10% of its mean size), but for one case whose new search missed the lowest heap, by 2.0 eV."], "members": [{"member": "Ag(111)", "note": "A reacted structure lies 1.3 eV lower in r²SCAN+rVV10. Its own record lists doubts.", "r²SCAN+rVV10": 1.59, "RPBE": 2.01, "PBEsol": 2.46}, {"member": "Al(111)", "note": "A reacted structure lies 2.4 eV lower in r²SCAN+rVV10. Its own record lists doubts.", "r²SCAN+rVV10": 1.44, "RPBE": 1.39, "PBEsol": 1.6}, {"member": "Co(0001)", "note": "Its own record lists doubts.", "RPBE": 0.9, "r²SCAN+rVV10": 1.07}, {"member": "Cu(100)", "note": "A reacted structure lies 0.9 eV lower in r²SCAN+rVV10. Its own record lists doubts.", "r²SCAN+rVV10": 1.48, "RPBE": 1.79, "PBEsol": 2.15}, {"member": "Cu(111)", "r²SCAN+rVV10": 1.4, "RPBE": 1.72, "PBEsol": 2.2}, {"member": "Ir(111)", "note": "Its own record lists doubts.", "r²SCAN+rVV10": 0.34, "RPBE": 0.3, "PBEsol": 0.43}, {"member": "Mo(110)", "r²SCAN+rVV10": 0.4, "RPBE": 0.34, "PBEsol": 0.45}, {"member": "Pt(111)", "note": "A reacted structure lies 1.0 eV lower in r²SCAN+rVV10. Its own record lists doubts.", "r²SCAN+rVV10": 0.47, "RPBE": 0.38, "PBEsol": 0.61}, {"member": "Rh(111)", "note": "Its own record lists doubts.", "PBEsol": 0.45, "r²SCAN+rVV10": 0.43, "RPBE": 0.37}, {"member": "Ru(0001)", "r²SCAN+rVV10": 0.05, "RPBE": 0.07, "PBEsol": 0.14}, {"member": "Ru(0001), with a quarter layer of O in hcp hollows (2×2)", "note": "A reacted structure lies 6.7 eV lower in r²SCAN+rVV10. Its own record lists doubts.", "r²SCAN+rVV10": 0.84, "PBEsol": 0.89}, {"member": "Ta(110)", "r²SCAN+rVV10": 0.5, "RPBE": 0.44, "PBEsol": 0.58}, {"member": "Ti(0001)", "note": "Its own record lists doubts.", "PBEsol": 0.62, "r²SCAN+rVV10": 0.79, "RPBE": 0.65}, {"member": "TiN(111), with a full layer of F in the places of the next N", "note": "A reacted structure lies 3.3 eV lower in r²SCAN+rVV10. Its own record lists doubts.", "r²SCAN+rVV10": 2.36, "RPBE": 2.73}, {"member": "TiN(111), with a full layer of NH in the places of the next N", "note": "A reacted structure lies 4.8 eV lower in r²SCAN+rVV10. Its own record lists doubts.", "r²SCAN+rVV10": 0.9, "RPBE": 0.92, "PBEsol": 0.7}, {"member": "TiN(111), with a full layer of O in the places of the next N", "note": "Its own record lists doubts.", "r²SCAN+rVV10": 0.81, "RPBE": 0.85, "PBEsol": 0.57}, {"member": "TiN(111), with a full layer of O in the places of the next N, and H on one O in three", "note": "A reacted structure lies 1.9 eV lower in r²SCAN+rVV10. Its own record lists doubts.", "r²SCAN+rVV10": 1.86, "RPBE": 1.89, "PBEsol": 1.69}, {"member": "W(110)", "r²SCAN+rVV10": 0.27, "RPBE": 0.22, "PBEsol": 0.36}, {"member": "a free monolayer of MoS₂, with one top S in 16 missing", "note": "The lone adatom sits in the cell's one vacancy, so a binding against lone adatoms or smaller clusters sets one cluster on one vacancy against parts that each have their own. It's far weaker than the binding of an atom that arrives over the perfect sheet, and a negative value doesn't mean that the atoms repel. Its flat form's atoms differ in height by 1.7 Å, so that form isn't a level layer. Its own record lists doubts.", "r²SCAN+rVV10": 0.09, "PBEsol": 0.53, "rev-vdW-DF2": 0.46}, {"member": "bare AlN(10-10)", "note": "Its own record lists doubts.", "r²SCAN+rVV10": 1.73, "PBEsol": 2.07, "rev-vdW-DF2": 2.01}, {"member": "bare C54-TiSi₂(001)", "note": "A reacted structure lies 1.4 eV lower in r²SCAN+rVV10. Its own record lists doubts.", "r²SCAN+rVV10": 0.84, "RPBE": 0.79, "PBEsol": 0.88}, {"member": "bare CoSi₂(111), ending in a Si–Co–Si trilayer", "note": "Its flat form's atoms differ in height by 0.9 Å, so that form isn't a level layer. A reacted structure lies 0.4 eV lower in r²SCAN+rVV10. Its own record lists doubts.", "r²SCAN+rVV10": -0.94, "RPBE": -0.71}, {"member": "bare GaN(10-10)", "note": "Its own record lists doubts.", "r²SCAN+rVV10": 1.36, "PBEsol": 1.66, "rev-vdW-DF2": 1.5}, {"member": "bare IrO₂(110)", "note": "A reacted structure lies 1.4 eV lower in r²SCAN+rVV10. Its own record lists doubts.", "r²SCAN+rVV10": 0.25, "RPBE": 0.51, "PBEsol": 0.59}, {"member": "bare MgO(100)", "note": "Its flat form's atoms differ in height by 1.0 Å, so that form isn't a level layer. Its own record lists doubts.", "r²SCAN+rVV10": 2.36, "PBEsol": 3.55, "rev-vdW-DF2": 3.28}, {"member": "bare NiAl(110)", "note": "In RPBE its lone adatom is another, from a wider search. Its own record lists doubts.", "r²SCAN+rVV10": 1.36, "RPBE": 1.53}, {"member": "bare RuAl(110)", "note": "Its own record lists doubts.", "PBEsol": 0.36, "RPBE": 0.44}, {"member": "bare RuO₂(110)", "note": "A reacted structure lies 4.7 eV lower in PBEsol. In r²SCAN+rVV10 and RPBE its lone adatom is another, from a wider search. Its own record lists doubts.", "PBEsol": 0.94, "r²SCAN+rVV10": 0.76}, {"member": "bare Si(100), with buckled dimers (p(2×2))", "note": "Its flat form's atoms differ in height by 1.8 Å, so that form isn't a level layer. A reacted structure lies 1.6 eV lower in r²SCAN+rVV10. Its own record lists doubts.", "r²SCAN+rVV10": 0.58, "PBEsol": 0.33, "rev-vdW-DF2": 0.49}, {"member": "bare Si₀.₅Ge₀.₅(100), with buckled dimers (p(2×2))", "note": "Its flat form's atoms differ in height by 1.3 Å, so that form isn't a level layer. Its heaped form reaches 1.1 Å deeper than the flat one, into the surface or a hollow of it, and so isn't a mound on top. A reacted structure lies 1.4 eV lower in r²SCAN+rVV10. Its own record lists doubts.", "r²SCAN+rVV10": 0.63}, {"member": "bare TaC(100)", "r²SCAN+rVV10": 1.55, "RPBE": 1.58, "PBEsol": 1.76}, {"member": "bare TiC(100)", "note": "Its own record lists doubts.", "r²SCAN+rVV10": 1.06, "RPBE": 1.07, "PBEsol": 1.13}, {"member": "bare TiN(100)", "note": "Its own record lists doubts.", "r²SCAN+rVV10": 1.97, "RPBE": 2.07, "PBEsol": 2.26}, {"member": "bare TiN(111), ending in Ti", "note": "Its own record lists doubts.", "PBEsol": 1.05, "r²SCAN+rVV10": 0.97, "RPBE": 0.92}, {"member": "bare WC(0001), ending in W", "r²SCAN+rVV10": 0.44, "RPBE": 0.41, "PBEsol": 0.54}, {"member": "bare ZrN(100)", "note": "Its own record lists doubts.", "r²SCAN+rVV10": 1.47, "RPBE": 1.51, "PBEsol": 1.67}, {"member": "bare cubic TaN(100), distorted", "note": "A reacted structure lies 0.3 eV lower in PBEsol. Its own record lists doubts.", "PBEsol": 1.57, "r²SCAN+rVV10": 1.43, "RPBE": 1.44}, {"member": "bare hexagonal La₂O₃(0001)", "note": "Its own record lists doubts.", "r²SCAN+rVV10": 2.54, "PBEsol": 3.36, "rev-vdW-DF2": 3.06}, {"member": "bare monoclinic HfO₂(-111)", "note": "Its own record lists doubts.", "r²SCAN+rVV10": 2.36, "PBEsol": 3.23, "rev-vdW-DF2": 2.96}, {"member": "bare monoclinic WO₃(001)", "note": "In r²SCAN+rVV10 the lone adatom has sunk into the surface, while 2 of the 5 atoms of the cluster that the energies use lie over 1.5 Å higher. So its bindings against lone adatoms include the cost of bringing those up, and don't say how atoms bind when they meet on top of the surface. Its flat form's atoms differ in height by 1.6 Å, so that form isn't a level layer. Its own record lists doubts.", "r²SCAN+rVV10": -0.32, "PBEsol": -0.46, "rev-vdW-DF2": -0.14}, {"member": "bare monoclinic ZrO₂(-111)", "note": "Its own record lists doubts.", "r²SCAN+rVV10": 2.3, "PBEsol": 2.56, "rev-vdW-DF2": 2.52}, {"member": "bare rutile TiO₂(110)", "note": "Its flat form's atoms differ in height by 0.9 Å, so that form isn't a level layer. Its own record lists doubts.", "r²SCAN+rVV10": 1.56, "PBEsol": 2.03}, {"member": "bare tetragonal W₂N(001), of the β-Mo₂N type", "note": "A reacted structure lies 2.2 eV lower in PBEsol. Its own record lists doubts.", "PBEsol": 0.73, "r²SCAN+rVV10": 0.72, "RPBE": 0.7}, {"member": "bare α-Al₂O₃(0001)", "note": "Its flat form's atoms differ in height by 1.6 Å, so that form isn't a level layer. Its own record lists doubts.", "r²SCAN+rVV10": 2.24, "PBEsol": 3.02, "rev-vdW-DF2": 2.81}, {"member": "bare α-MoO₃(010)", "note": "Its heaped form reaches 1.3 Å deeper than the flat one, into the surface or a hollow of it, and so isn't a mound on top. Its own record lists doubts.", "r²SCAN+rVV10": 0.11, "PBEsol": 0.34, "rev-vdW-DF2": 0.35}, {"member": "bare β-Mo₂N(001)", "note": "Its own record lists doubts.", "PBEsol": 0.83, "r²SCAN+rVV10": 0.94, "RPBE": 0.97}, {"member": "bare β-Si₃N₄(0001)", "note": "Its flat form's atoms differ in height by 1.0 Å, so that form isn't a level layer. Its own record lists doubts.", "r²SCAN+rVV10": -0.18, "PBEsol": -0.04, "rev-vdW-DF2": -0.03}, {"member": "bare θ-TaN(0001), ending in Ta", "note": "Its own record lists doubts.", "PBEsol": 0.54, "r²SCAN+rVV10": 0.38, "RPBE": 0.35}, {"member": "fluorinated α-Al₂O₃(0001), with 15.3 bridging F per nm²", "note": "A reacted structure lies 0.9 eV lower in r²SCAN+rVV10. Its own record lists doubts.", "r²SCAN+rVV10": 2.19, "PBEsol": 3.48, "rev-vdW-DF2": 3.17}, {"member": "graphene", "note": "In PBEsol and rev-vdW-DF2 its lone adatom is another, from a wider search. Its own record lists doubts.", "r²SCAN+rVV10": 2.47, "PBEsol": 3.17, "rev-vdW-DF2": 3.24}, {"member": "hydroxylated monoclinic HfO₂(-111), with 2.3 terminal OH and 2.3 bridging OH per nm²", "note": "Its flat form's atoms differ in height by 0.9 Å, so that form isn't a level layer. A reacted structure lies 1.5 eV lower in r²SCAN+rVV10. Its own record lists doubts.", "r²SCAN+rVV10": 2.07, "PBEsol": 2.46, "rev-vdW-DF2": 2.4}, {"member": "hydroxylated α-Al₂O₃(0001), with 15.3 bridging OH per nm²", "note": "Its flat form's atoms differ in height by 1.1 Å, so that form isn't a level layer. A reacted structure lies 1.4 eV lower in r²SCAN+rVV10. Its own record lists doubts.", "r²SCAN+rVV10": 2.3, "PBEsol": 3.54, "rev-vdW-DF2": 3.25}, {"member": "monolayer 1T-HfS₂", "note": "Its flat form's atoms differ in height by 1.7 Å, so that form isn't a level layer. A reacted structure lies 2.1 eV lower in r²SCAN+rVV10. Its own record lists doubts.", "r²SCAN+rVV10": 0.4, "PBEsol": 0.29, "rev-vdW-DF2": 0.4}, {"member": "monolayer 1T-PtSe₂", "note": "Its flat form's atoms differ in height by 1.4 Å, so that form isn't a level layer. A reacted structure lies 8.3 eV lower in r²SCAN+rVV10. Its own record lists doubts.", "r²SCAN+rVV10": 1.66, "PBEsol": 1.93, "rev-vdW-DF2": 1.86}, {"member": "monolayer MoSe₂", "note": "Its flat form's atoms differ in height by 1.4 Å, so that form isn't a level layer. In PBEsol and rev-vdW-DF2 its lone adatom is another, from a wider search. Its own record lists doubts.", "r²SCAN+rVV10": 2.05, "rev-vdW-DF2": 2.71}, {"member": "monolayer MoS₂", "note": "Its flat form's atoms differ in height by 1.1 Å, so that form isn't a level layer. A reacted structure lies 0.9 eV lower in r²SCAN+rVV10. Its own record lists doubts.", "r²SCAN+rVV10": 2.04}, {"member": "monolayer MoTe₂", "note": "In r²SCAN+rVV10 the lone adatom has sunk into the surface, while 5 of the 5 atoms of the cluster that the energies use lie over 1.5 Å higher. So its bindings against lone adatoms include the cost of bringing those up, and don't say how atoms bind when they meet on top of the surface. Its flat form's atoms differ in height by 1.1 Å, so that form isn't a level layer. A reacted structure lies 9.4 eV lower in r²SCAN+rVV10. Its own record lists doubts.", "r²SCAN+rVV10": -0.21, "PBEsol": 0.12, "rev-vdW-DF2": 0.01}, {"member": "monolayer WSe₂", "note": "Its own record lists doubts.", "r²SCAN+rVV10": 2.17}, {"member": "monolayer WS₂", "note": "A reacted structure lies 1.9 eV lower in r²SCAN+rVV10. In rev-vdW-DF2 its lone adatom is another, from a wider search. Its own record lists doubts.", "r²SCAN+rVV10": 2.2}, {"member": "monolayer h-BN", "r²SCAN+rVV10": 2.31, "PBEsol": 3.65, "rev-vdW-DF2": 3.3}, {"member": "α-cristobalite SiO₂(101) with 2.4 OSiMe₃ and 2.4 OH per nm²", "note": "A reacted structure lies 1.7 eV lower in r²SCAN+rVV10. Its own record lists doubts.", "r²SCAN+rVV10": 2.26, "PBEsol": 3.64, "rev-vdW-DF2": 3.19}, {"member": "α-cristobalite SiO₂(101) with 4.9 Cl per nm²", "note": "A reacted structure lies 3.3 eV lower in r²SCAN+rVV10. Its own record lists doubts.", "r²SCAN+rVV10": 2.26, "PBEsol": 3.58, "rev-vdW-DF2": 3.22}, {"member": "α-cristobalite SiO₂(101) with 4.9 F per nm²", "note": "A reacted structure lies 0.8 eV lower in r²SCAN+rVV10. Its own record lists doubts.", "r²SCAN+rVV10": 2.49, "PBEsol": 3.82, "rev-vdW-DF2": 3.45}, {"member": "α-cristobalite SiO₂(101) with 4.9 NH₂ per nm²", "note": "A reacted structure lies 0.4 eV lower in r²SCAN+rVV10. Its own record lists doubts.", "r²SCAN+rVV10": 2.29, "PBEsol": 3.56, "rev-vdW-DF2": 3.23}, {"member": "α-cristobalite SiO₂(101) with 4.9 Si–CH₃ per nm²", "note": "Its own record lists doubts.", "r²SCAN+rVV10": 2.29, "PBEsol": 3.61, "rev-vdW-DF2": 3.25}, {"member": "α-cristobalite SiO₂(101) with 4.9 Si–H per nm²", "note": "A reacted structure lies 1.9 eV lower in r²SCAN+rVV10. Its own record lists doubts.", "PBEsol": 3.78, "rev-vdW-DF2": 3.4}, {"member": "α-cristobalite SiO₂(101) with 4.9 single silanols per nm²", "note": "Its flat form's atoms differ in height by 1.1 Å, so that form isn't a level layer. A reacted structure lies 2.0 eV lower in r²SCAN+rVV10. Its own record lists doubts.", "r²SCAN+rVV10": 2.39, "PBEsol": 3.68, "rev-vdW-DF2": 3.38}, {"member": "β-Si₃N₄(10-10) with 4.5 NH₂ and 4.5 NH per nm²", "note": "Its flat form's atoms differ in height by 1.2 Å, so that form isn't a level layer. Its own record lists doubts.", "r²SCAN+rVV10": 2.38, "PBEsol": 3.56, "rev-vdW-DF2": 3.3}]}, {"quantity": "energy per atom over the bulk metal, in eV"}]}